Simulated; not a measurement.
{"formula": "Ba3La2MoO9", "space_group": "P-3m1", "property": "lattice thermal conductivity", "of": {"temperature_K": 300}, "method": {"name": "harmonic phonons by finite displacements in r²SCAN", "program": "Our DFT code for the forces and phonopy 4.13 for the interpolation, with our own scripts for the force constants and sums", "known_error": "In our tests of r²SCAN, 11 of 136 crystals with a measured structure had an imaginary mode, and in 7 crystals whose lowest mode was at 20i to 73i cm⁻¹, VASP's lay within 9 cm⁻¹ of it."}, "notes": ["The remaining notes are on the crystal's structure and ground state.", "The gap in r²SCAN is typically 20 to 30% too narrow, by our tests."], "caution": "Some of these results are doubtful; see the notes after them.", "values": {"conductivity_W_per_m_K": null}, "structure": {"cell": {"a": 6.303, "c": 7.527}, "sites": [["Ba", "1a", 0, 0, 0], ["Ba", "2d", "1/3", "2/3", 0.2968], ["La", "2d", "1/3", "2/3", 0.8124], ["Mo", "1b", 0, 0, 0.5], ["O", "3e", 0.5, 0, 0], ["O", "6i", 0.1433, 0.8567, 0.6482]], "relaxed_in": "r²SCAN", "starting_structure": "a guess, made by putting other elements into another crystal's structure, and relaxing or resizing it with learned potentials"}, "ground_state": {"method": "r²SCAN", "program": "our DFT code", "energy_above_hull_meV_per_atom": 94, "magnetic_order": "none"}, "notes_on_the_results": {"notes": ["No conductivity was calculated, since the Boltzmann equation needs every phonon to be real.", "There are imaginary modes at 4 of the 4 wavevectors that were calculated. The lowest calculated mode is 159i cm⁻¹ at A. It has 100% of its kinetic energy on O, and moves the atoms mostly perpendicular to c. O moves furthest. So the crystal would distort at 0 K, unless zero-point motion prevents it. Heat can make such a structure stable, which harmonic phonons can't show."]}, "run_times": {"this_property": ["Our DFT code, r²SCAN single point (15 atoms, 144 k-points): 29 s on 4 vCPUs (Intel Xeon).", "Our DFT code, r²SCAN single point, 56 runs: from 13 s (15 atoms, 144 k-points) to 66 s (30 atoms, 72 k-points) on 16 vCPUs, summing to 34 min.", "Our DFT code, r²SCAN DFPT permittivity and Born charges with their ground state (15 atoms, 72 k-points, further k-points of its own for the field's response): 24 s on 16 vCPUs (Intel Xeon).", "phonopy, phonon spectrum and thermal properties from given force constants (15 atoms): 5 s on 4 vCPUs (AMD EPYC).", "phonopy, phonon density of states from given force constants (15 atoms): 4 s on 4 vCPUs (AMD EPYC).", "Together these used 9.2 vCPU-hours."]}}